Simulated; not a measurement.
{"reaction": "MoO2Br2 + TiCl4 → MoO2BrCl + TiBrCl3", "what": "Exchange of ligands in the gas: Br on Mo changes places with Cl on the Ti of TiCl4.", "about": "One reaction of two uncharged molecules in the gas. The first is a precursor for atomic layer or chemical vapour deposition, a fragment of one or the product of its earlier exchanges, and the other a co-reactant, etchant, by-product or radical that it may meet. Such reactions run where doses overlap, and are only analogues of those on a surface. The reaction was listed by rule, so the same pair may react faster in another way, and its molecules may never have been made. Each is taken as a monomer, though some, such as BH3 and many of Al's, dimerise. Formulas show which atoms are joined, and no multiple bonds.", "method": {"program": "PySCF 2.15.1, in Gaussian basis sets with density fitting. Elements beyond Kr have scalar-relativistic core potentials, and lighter ones no relativity.", "search": "The learned potential OrbMol-v2 searched each molecule's shapes, conformers and spins. It sought the path from random guesses with the bonds half made, and by drawing the free molecules together, and followed each saddle down on both sides. Isomers of one complex are taken to interconvert freely.", "structures": "The lowest few forms of each molecule and the lowest path's saddles were relaxed in ωB97X-D3(BJ), in def2-TZVP with def2-SVP on C and H. So were that path's intermediates, and the reactants' complex and the deepest one where the potential binds them by over 34 kJ/mol, in one whole spin. That functional also gave the harmonic vibrations (by finite differences), the dipoles, the Mayer bond orders and the Hirshfeld charges, whose free atoms are spherical, spin-restricted Hartree–Fock ones.", "energies": "Single points on those structures in def2-TZVPD, with no counterpoise correction. ωB97M-V is the main method, and each molecule has the spin that is lowest in it. Open shells are unrestricted, and so is a singlet saddle, pair's complex or molecule with a partly filled d shell, where ωB97X-D3(BJ) finds that lower. Those states were tested for stability only in that functional, from which the others start. The d⁰ molecules of Cr, Ru and Os were tested too, unless a doubt says otherwise, but are taken as open shells only where all four functionals prefer that by 8 kJ/mol or more, since exact exchange favours it. Other singlet molecules are restricted and untested. r²SCAN has no exact exchange, and usually puts barriers too low. Spin–orbit coupling is left out, but for the levels of free O, OH and halogen atoms, which are from separate first-order PBE0 runs in our DFT code.", "CCSD(T)": "On restricted Hartree–Fock orbitals with a frozen core, in def2-TZVPP, plus MP2's change on going to def2-QZVPP. It isn't extrapolated to a complete basis. Transition metals' outer s and p shells, and the d shells of Ga to Br and In to I, are correlated in these valence bases with no counterpoise correction, which overbinds their saddles and complexes (by up to 26 kJ/mol, or 39%, in a few tests in MP2).", "thermal_terms": "Ideal gases at 1 bar, of rigid rotors with unscaled harmonic vibrations, each in one conformer. The entropy of modes under about 100 cm⁻¹ is damped by Grimme's formula. All the methods share these terms.", "rates": "Transition-state theory from the free reactants over each saddle, with Eckart's tunnelling. That is in series with their meeting, as hard spheres 5 Å across, and with the products' parting, by detailed balance with such a meeting (or for a single product, with its falling apart at kT/h). They're forward rates, in the limit of high pressure, with any complex in a steady state. An error of 10 kJ/mol changes one eightfold at 300 °C. The shared entropies' error can be tenfold too, and isn't in the spread."}, "known_errors": ["Against measurements on small molecules, ωB97M-V missed three of our five marks. Its reaction enthalpies are off by 7 kJ/mol on average (8%) in 27 cases with no transition metal, which passed, and by 20 (24%) in 14 with one, which missed. Its 16 rates of abstraction are off threefold on average, which passed. Its 12 other rates are off twentyfold, and their changes between like cases by 106%, which missed. The worst are its only two of transition metals: Ti(NMe2)4 with NH3 is ten million times too slow, for no known reason, and Fe(CO)4 with H2, which changes spin, 20,000 times too fast. Its 20 activation energies are off by 7 kJ/mol (42%), which missed. In that order CCSD(T), which lacks that Ti case, is off by 6%, 16%, elevenfold, eightfold and 21%. Four more cases have no calculated rate. Nearly all the rates are of silanes and germanes, and none is of Mo, W, Ru, Rh or Ir, nor of an exchange between centres, a silylation, an addition to an oxo or a transfer of O.", "In 47 random cases with a rate, most of them small, a separate search from other random starts gave one over ten times higher in 1 (2%), by 300,000 times, and over ten times lower in 2.", "DFT refines only the potential's lowest saddle for a stage, unless that fails. "], "molecules": {"MoO2Br2": {"spin": "singlet", "reacting_bonds": ["Mo–Br 2.38 Å, order 1.03"], "charges_e": ["Mo +0.83"], "dipole_D": 1.25, "symmetry_number": 2}, "TiCl4": {"spin": "singlet", "reacting_bonds": ["Ti–Cl 2.16 Å, order 1.20"], "dipole_D": 0.0, "symmetry_number": 12}, "MoO2BrCl": {"spin": "singlet", "reacting_bonds": ["Mo–Cl 2.24 Å, order 1.00"], "charges_e": ["Mo +0.86"], "dipole_D": 1.15, "symmetry_number": 1}, "TiBrCl3": {"spin": "singlet", "reacting_bonds": ["Ti–Br 2.30 Å, order 1.21"], "dipole_D": 0.17, "symmetry_number": 3}}, "reaction_enthalpy_at_298_K_kJ_mol": {"ωB97M-V": 5.1, "PW6B95-D3(BJ)": 4.4, "PBE0-D3(BJ)": 4.4, "r²SCAN-D4": 3.7, "CCSD(T)": 4.3, "range": "1.4 kJ/mol, of values near zero", "signs": "agree"}, "of_which_zero_point_kJ_mol": 0.1, "reaction_entropy_at_298_K_J_mol_K": 17.1, "ωB97M-V_reaction_free_energy_at_1_bar_kJ_mol": {"100 °C": -1.3, "200 °C": -2.9, "300 °C": -4.5, "400 °C": -6.1}, "paths": [{"whole_spin": "singlet", "tries": 192, "path": "The lowest found. A lower one may exist.", "stages": [{"saddle_between": "the reactants' complex and an intermediate with both the old and the new bonds, by descents in DFT", "imaginary_mode_cm-1": "63i", "enthalpy_over_the_free_reactants_at_298_K_kJ_mol": {"ωB97M-V": 27.3, "PW6B95-D3(BJ)": 19.1, "PBE0-D3(BJ)": 25.0, "r²SCAN-D4": 30.6, "range": "11.5 kJ/mol, 45% of their mean size", "signs": "agree"}, "of_which_zero_point_kJ_mol": 1.8, "entropy_at_298_K_J_mol_K": -173.0, "parting": ["Mo–Br 2.47 Å, order 0.83", "Ti–Cl 2.24 Å, order 0.92"], "forming": ["Mo–Cl 2.88 Å, order 0.30", "Ti–Br 2.94 Å, order 0.28"], "charge_on_the_first_reactants_atoms_e": 0.03, "structure_Å": "Mo 0.00 0.00 0.00; Br -0.63 1.97 -1.36; Br 1.36 1.16 1.58; O -1.16 -0.77 0.90; O 0.99 -1.14 -0.67; Ti -0.91 0.24 -3.72; Cl -2.03 1.95 -4.43; Cl -1.26 -1.15 -5.33; Cl 1.24 0.45 -3.82; Cl -1.72 -1.04 -2.06"}, {"saddle_between": "an intermediate with both the old and the new bonds and the products' complex, by descents in DFT", "imaginary_mode_cm-1": "61i", "enthalpy_over_the_free_reactants_at_298_K_kJ_mol": {"ωB97M-V": 26.5, "PW6B95-D3(BJ)": 17.8, "PBE0-D3(BJ)": 24.1, "r²SCAN-D4": 28.6, "range": "10.8 kJ/mol, 45% of their mean size", "signs": "agree"}, "of_which_zero_point_kJ_mol": 1.8, "entropy_at_298_K_J_mol_K": -171.9, "parting": ["Mo–Br 3.03 Å, order 0.29", "Ti–Cl 2.92 Å, order 0.22"], "forming": ["Mo–Cl 2.32 Å, order 0.83", "Ti–Br 2.37 Å, order 0.97"], "charge_on_the_first_reactants_atoms_e": 0.07, "structure_Å": "Mo 0.00 0.00 0.00; Br -0.63 0.35 2.27; Br 0.45 -0.44 -2.97; O 0.82 -1.44 0.00; O 1.07 1.21 -0.34; Ti -1.24 1.13 -3.52; Cl -1.21 2.97 -2.38; Cl -0.49 1.77 -5.43; Cl -2.12 0.08 -0.94; Cl -3.20 0.39 -4.05"}], "lowest_complexes_found": [{"what": "an intermediate that of the reacting bonds has only the old Mo–Br and the new Mo–Cl, off the path that was found", "enthalpy_over_the_free_reactants_at_298_K_kJ_mol": {"ωB97M-V": 5.0, "PW6B95-D3(BJ)": -9.8, "PBE0-D3(BJ)": -4.3, "r²SCAN-D4": -4.0, "range": "14.8 kJ/mol, of values near zero", "signs": "differ"}, "entropy_at_298_K_J_mol_K": -169.8, "parting": ["Mo–Br 2.44 Å, order 1.12", "Ti–Cl 4.79 Å, order 0.00"], "forming": ["Mo–Cl 2.26 Å, order 1.14", "Ti–Br 3.69 Å, order 0.00"], "other_bonds_between_the_two": ["Mo–Cl 3.23 Å, order 0.15", "O–Ti 1.76 Å, order 1.03"], "charge_on_the_first_reactants_atoms_e": 0.01}, {"what": "an intermediate with both the old and the new bonds", "enthalpy_over_the_free_reactants_at_298_K_kJ_mol": {"ωB97M-V": 28.4, "PW6B95-D3(BJ)": 21.7, "PBE0-D3(BJ)": 24.7, "r²SCAN-D4": 33.9, "range": "12.2 kJ/mol, 45% of their mean size", "signs": "agree"}, "entropy_at_298_K_J_mol_K": -160.9, "parting": ["Mo–Br 2.59 Å, order 0.63", "Ti–Cl 2.42 Å, order 0.63"], "forming": ["Mo–Cl 2.51 Å, order 0.55", "Ti–Br 2.57 Å, order 0.64"], "charge_on_the_first_reactants_atoms_e": 0.04}]}], "rates": {"°C": [100, 200, 300, 400], "log10_rate_constant_cm3_per_molecule_and_s": {"ωB97M-V": [-19.6, -18.8, -18.2, -17.8], "PW6B95-D3(BJ)": [-18.5, -17.9, -17.4, -17.1], "PBE0-D3(BJ)": [-19.3, -18.5, -18.0, -17.6], "r²SCAN-D4": [-20.0, -19.1, -18.5, -18.0], "range": [1.5, 1.2, 1.1, 0.9]}, "ωB97M-V_log10_chance_per_collision": [-10.0, -9.2, -8.6, -8.2], "ωB97M-V_limited_at_300_°C_by": "a saddle", "ωB97M-V_tunnelling_factor_at_the_highest_saddle": [1.0, 1.0, 1.0, 1.0]}, "doubts": ["Some of these results are doubtful; see the notes after them."], "notes_on_the_results": {"doubts": ["DFT didn't confirm the potential's lowest saddle for a stage of the singlet path, so the one given is from its next, which was up to 39 kJ/mol higher."]}, "run_times": ["search over shapes, conformers and spins, with the learned potential OrbMol-v2, 4 runs (5 atoms): 17 to 21 s each on 4 vCPUs (AMD EPYC, Intel Xeon).", "ωB97X-D3(BJ) relaxations and vibrations, and single points in four functionals, in PySCF, 4 runs (5 atoms): 186 to 280 s each on 8 vCPUs (AMD EPYC).", "search for a reaction's path, with the learned potential OrbMol-v2, 2 runs (10 atoms): 181 to 392 s each on 16 vCPUs (AMD EPYC).", "ωB97X-D3(BJ) saddle search and vibrations, and single points in four functionals, in PySCF, 2 runs (10 atoms): 5,546 to 14,219 s each on 16 vCPUs (AMD EPYC).", "ωB97X-D3(BJ) relaxation of a complex, its vibrations, and single points in four functionals, in PySCF, 2 runs (10 atoms): 2,844 to 2,858 s each on 16 vCPUs (AMD EPYC).", "CCSD(T) in a triple-zeta basis, and MP2 in that and a quadruple-zeta one, in PySCF, 4 runs (5 atoms): 351 to 796 s each on 8 vCPUs (AMD EPYC)."]}